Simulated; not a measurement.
{"material": "I4₁md NbAs(001) on I-42d AgAlTe₂(110)", "family": "metals on semiconductors and insulators", "design": {"substrate": "AgAlTe2", "film": "NbAs", "fit": 1}, "method": "One abrupt interface between two stoichiometric slabs in vacuum, at 0 K, with the film strained to the substrate. The bulk runs that line the slabs up are on that build too, but HSE06's edges are from an earlier one, and keep the places that they have there against the middle of r²SCAN+rVV10's gap. Indices are on the axes of each space group's standard setting. Each crystal was relaxed beforehand in r²SCAN+rVV10 in VASP. The learned potential PET-MAD ranked its faces and endings, and with D3 chose the arrangement, and but for magnetic metals and some other magnets set the film's thinning and inner displacements and each slab's far face, which DFT holds as they are. On earlier builds of our DFT code (PAW, 480 eV, dipole correction), r²SCAN+rVV10 first relaxed up to 6 Å on each side of the interface, and the same atoms of each slab alone, for up to three pairs of endings. The reported pair is the one that then had the highest work of separation less the cost of its two cuts, which is the potential's less what the bare slabs gain in DFT. The (001) of NbAs is cut with its metal outermost. Wherever its bare slab's outer plane isn't yet wholly of As, the method starts that slab again with its outer bilayer slid and turned over, so that each Nb lies over an atom of As in the next bilayer, and each As over one of Nb. The film is then joined to the substrate again. PET-MAD, with D3, tries 48 placings of the two relaxed slabs as rigid bodies, and r²SCAN+rVV10 relaxes the best. That cell ends within 0.05 J/m² of the first, so the first is reported. In the reported joined cell, NbAs's outer plane is still wholly of Nb. The other bare slab is the search's own, and may not be its lowest. Band edges are those of the unstrained bulk crystals in HSE06, plus any spin–orbit shift, lined up by the atoms' potentials in each slab's middle, and followed to the interface along any field there. The spin–orbit shifts of AgAlTe₂ are from r²SCAN in VASP.", "check_against_measurements": {"summary": "The barriers were compared with published measurements on 249 pairs, whatever face was measured and with a pair's two barriers related by its measured gap, and were 0.45 eV off for electrons and 0.53 for holes (root mean square), with the largest misses on wide gaps. Their differences between two substrates under one metal beat predicting none, though for electrons only narrowly without the gaps of over 5 eV, but those between two metals on one substrate didn't: they were 0.44 eV off against 0.38, though 70% of those measured at 0.2 eV or more had the right sign. The works were compared with those of 62 pairs, mostly from liquid drops on ceramics or glass and then raised by 28% (the median by which the solid metals' calculated surface energies exceed their liquids' measured surface tensions), and were 0.76 J/m² too high on average, most of all on nitrides, SiC and diamond, and their differences were worse than predicting none (1.04 against 0.54 J/m²). The dipole is unchecked. Where two metals' barriers were calculated to differ by 0.65 eV or more, the measured difference was typically a third of that, so a ranking of metals is the calculation's, and may not hold in real contacts. The 25 electron barriers that were calculated at 0.6 eV or less, with 1.5 eV or more for holes, were 0.5 eV too low on average. About a fifth of the library was added after this comparison: most of its magnets, ordered alloys and semimetals, every crystal of over 24 atoms, and those with Pr, Nd or a noble gas. Eleven electron barriers with those metals, seven of them Cr's, were then 0.77 eV off, or 0.43 without Cr on BN, which was 2.2 eV too low. Three more were stopped unfinished.", "properties": {"electron barrier": {"bar": "missed, with an error in a change of substrate of 0.63 eV, against a bar of 0.40 and 1.31 for predicting no change", "least_change_taken_as_resolved": "0.65 eV"}, "hole barrier": {"bar": "missed, with an error in a change of substrate of 0.80 eV, against a bar of 0.40 and 1.71 for predicting no change", "least_change_taken_as_resolved": "0.8 eV"}}, "failed": {"a barrier's change between two metals on one substrate": "an error of 0.44 eV, against a bar of 0.40 and 0.38 for predicting no change", "work of separation": "an error in a change of 1.04 J/m², against a bar of 0.45 and 0.54 for predicting no change"}}, "known_limit": "Against measurements of liquid metals on crystals with a gap, this method's works of separation did worse than predicting no change. They are those of ideal, clean faces, and can be many times the measured ones, above all on diamond, SiC and nitrides. Our DFT code often warns that a k-mesh, which is shifted off Γ, lacks the crystal's symmetry. For 107 bulk crystals with that warning, the HSE06 gaps were within 0.1 eV of VASP's. Its effect on the slabs is untested.", "warnings": ["Nothing tests how far the two crystals would react in time, or whether this interface could be grown. Other faces, endings or oxygen contents can give very different values."], "caution": "Some of these results are doubtful; see the notes after them.", "substrate": {"formula": "AgAlTe2", "space_group": "I-42d", "lattice_lengths_A": [6.338, 6.338, 12.03], "face": "(110)", "cells_in_the_ending": 1, "outer_planes_before_relaxing": "AgAlTe₂, AgAlTe₂ at 2.3 Å", "on_the_relaxed_bare_face": "each element's outermost atom lies at a depth of 0.0 Å for Te, 1.3 Å for Al and 1.3 Å for Ag", "hse06_gap_eV": 1.96, "r2scan_rvv10_gap_without_spin_orbit_coupling_eV": 1.72, "spin_orbit_coupling_included": true, "bare_ionisation_energy_eV": 5.51, "bare_electron_affinity_eV": 3.55}, "film": {"formula": "NbAs", "space_group": "I4_1md", "lattice_lengths_A": [3.454, 3.454, 11.718], "face": "(001)", "cells_in_the_ending": 1, "outer_planes_before_relaxing": "Nb, As at 1.0 Å, Nb at 2.9 Å", "on_the_relaxed_bare_face": "each element's outermost atom lies at a depth of 0.0 Å for As and 1.0 Å for Nb", "note": "The lattice lengths are the unstrained crystal's, and the bare levels the strained film's.", "bare_work_function_eV": 4.45}, "fit": "9 cells of NbAs(001) on 2 of AgAlTe₂(110), with [2-10] along [1-11], in 107.8 Å² and 144 atoms; the film is strained by +3.5% and −2.9% in the plane and +0.0% along its normal", "values": {"electron_barrier_eV": null, "hole_barrier_eV": null, "work_of_separation_J_per_m2": 0.27, "shortest_distance_across_A": null, "interface_dipole_eV": null}, "standard_errors": {}, "definitions": {"electron_barrier_eV": "The substrate's conduction edge less the Fermi level.", "hole_barrier_eV": "The Fermi level less the substrate's valence edge.", "work_of_separation_J_per_m2": "The energy to part the interface into two relaxed slabs, with the film still strained.", "shortest_distance_across_A": "The shortest distance between an atom of the substrate and one of the film.", "interface_dipole_eV": "How far joining raises the film's levels against the substrate's, from where a common vacuum level puts them."}, "search": ["the learned potential PET-MAD, with D3's dispersion, relaxed 32 placings, and has a work of separation of 2.19 J/m² for this one, against its own bare slabs", "AgAlTe₂ ends, before relaxing and in one cell of its face, in AgAlTe₂, AgAlTe₂ at 2.3 Å", "NbAs ends, before relaxing and in one cell of its face, in Nb, As at 1.0 Å, Nb at 2.9 Å"], "other_endings": [], "bonding": null, "structure": {"cell_A": [[7.501, 0.0, 0.0], [3.209, 14.375, 0.0], [0.0, 0.0, 43.2]], "symbols": "Te Ag Al Te Te Ag Al Te Te Ag Al Te Te Ag Al Te Te Ag Al Te Te Ag Al Te Te Ag Al Te Te Ag Al Te Te Ag Al Te Te Ag Al Te Te Ag Al Te Te Ag Al Te Te Ag Al Te Te Ag Al Te Te Ag Al Te Te Ag Al Te Te Ag Al Te Te Ag Al Te As Nb As Nb As Nb As Nb As Nb As Nb As Nb As Nb As Nb As Nb As Nb As Nb As Nb As Nb As Nb As Nb As Nb As Nb As Nb As Nb As Nb As Nb As Nb As Nb As Nb As Nb As Nb As Nb As Nb As Nb As Nb As Nb As Nb As Nb As Nb As Nb", "substrate_atoms": 72, "positions_from_the_learned_potential_A": [[7.7, 2.84, 6.55], [7.16, 0.5, 7.82], [2.14, 3.8, 7.81], [2.62, 6.29, 7.2], [3.98, 2.7, 9.29], [6.84, 3.46, 9.1], [3.73, 0.08, 9.38], [6.65, 6.29, 9.52], [2.86, 6.36, 11.51], [2.68, 3.59, 11.6], [0.0, 0.0, 11.6], [7.58, 2.62, 11.69], [6.51, 6.22, 13.75], [3.75, -0.0, 13.84], [6.43, 3.59, 13.84], [3.94, 2.77, 13.93], [7.69, 2.77, 15.99], [0.0, 0.0, 16.08], [2.68, 3.59, 16.08], [2.76, 6.22, 16.17], [3.83, 2.62, 18.23], [6.43, 3.59, 18.32], [3.75, -0.0, 18.32], [6.62, 6.36, 18.42], [3.01, 6.14, 20.37], [2.81, 3.23, 20.9], [7.4, 0.06, 20.49], [7.57, 2.66, 20.67], [6.81, 6.22, 22.59], [3.41, 0.67, 22.47], [6.44, 3.64, 22.86], [3.98, 3.11, 23.63], [7.98, 2.71, 24.72], [10.32, 13.02, 24.99], [2.81, 5.1, 25.2], [4.06, 7.36, 24.7], [5.56, 10.03, 6.55], [5.01, 7.69, 7.82], [7.5, 10.99, 7.81], [7.98, 13.48, 7.2], [9.33, 9.89, 9.29], [4.7, 10.65, 9.1], [9.09, 7.27, 9.38], [4.51, 13.48, 9.52], [8.22, 13.55, 11.51], [8.03, 10.78, 11.6], [5.36, 7.19, 11.6], [5.43, 9.81, 11.69], [4.36, 13.4, 13.75], [1.6, 7.19, 13.84], [4.28, 10.78, 13.84], [9.29, 9.96, 13.93], [5.54, 9.96, 15.99], [5.36, 7.19, 16.08], [8.03, 10.78, 16.08], [8.11, 13.4, 16.17], [9.18, 9.81, 18.23], [4.28, 10.78, 18.32], [9.11, 7.19, 18.32], [4.47, 13.55, 18.42], [8.11, 13.68, 20.54], [8.01, 10.93, 20.47], [5.41, 7.17, 20.57], [5.5, 9.78, 20.58], [4.22, 13.48, 22.65], [1.98, 7.21, 22.67], [4.22, 10.82, 22.57], [9.27, 10.01, 22.76], [5.58, 10.47, 24.79], [7.94, 6.93, 25.08], [9.25, 10.25, 25.44], [7.3, 13.44, 24.82], [1.67, 6.22, 36.65], [6.91, 5.42, 35.73], [8.4, 4.63, 33.72], [7.68, 7.02, 32.73], [6.9, 5.41, 30.79], [1.66, 6.22, 29.86], [3.14, 5.44, 27.89], [2.4, 7.9, 26.98], [3.22, 9.41, 36.65], [8.46, 8.62, 35.73], [2.45, 7.82, 33.72], [9.23, 10.22, 32.73], [8.45, 8.61, 30.81], [3.24, 9.4, 29.9], [4.7, 8.64, 27.88], [3.96, 11.05, 27.0], [6.2, 7.82, 36.65], [3.94, 7.02, 35.73], [5.42, 6.22, 33.72], [4.71, 8.62, 32.73], [3.93, 7.01, 30.81], [6.19, 7.82, 29.85], [7.65, 7.0, 27.89], [7.02, 9.43, 26.98], [4.76, 12.61, 36.65], [10.01, 11.81, 35.73], [3.99, 11.01, 33.72], [3.28, 13.41, 32.73], [10.02, 11.82, 30.81], [4.78, 12.62, 29.87], [6.26, 11.81, 27.91], [5.61, 14.2, 26.97], [7.74, 11.01, 36.65], [5.48, 10.21, 35.73], [6.97, 9.42, 33.72], [6.25, 11.81, 32.73], [5.48, 10.22, 30.82], [7.74, 11.02, 29.9], [9.24, 10.21, 28.03], [8.56, 12.57, 27.11], [3.1, 1.43, 36.65], [0.84, 0.63, 35.73], [5.54, 14.21, 33.72], [1.61, 2.23, 32.73], [0.85, 0.65, 30.8], [3.12, 1.43, 29.84], [4.63, 0.7, 27.85], [3.85, 3.1, 26.85], [9.29, 14.21, 36.65], [7.03, 13.41, 35.73], [8.52, 12.61, 33.72], [4.59, 0.63, 32.73], [7.04, 13.42, 30.81], [9.3, 14.22, 29.85], [3.34, 13.46, 27.89], [6.92, 1.45, 26.97], [4.65, 4.62, 36.65], [2.39, 3.83, 35.73], [3.88, 3.03, 33.72], [3.16, 5.43, 32.73], [2.38, 3.82, 30.79], [4.65, 4.62, 29.82], [6.07, 3.82, 27.8], [5.38, 6.25, 26.96], [7.63, 3.03, 36.65], [5.37, 2.23, 35.73], [6.85, 1.43, 33.72], [6.14, 3.83, 32.73], [5.37, 2.24, 30.79], [7.62, 3.03, 29.79], [1.68, 2.23, 27.86], [8.38, 4.58, 26.95]], "relaxed_positions_A": [[7.7, 2.84, 6.55], [7.16, 0.5, 7.82], [2.14, 3.8, 7.81], [2.62, 6.29, 7.2], [3.98, 2.7, 9.29], [6.84, 3.46, 9.1], [3.73, 0.08, 9.38], [6.65, 6.29, 9.52], [2.86, 6.36, 11.51], [2.68, 3.59, 11.6], [0.0, 0.0, 11.6], [7.58, 2.62, 11.69], [6.51, 6.22, 13.75], [3.75, 0.0, 13.84], [6.43, 3.59, 13.84], [3.94, 2.77, 13.93], [7.69, 2.77, 15.99], [0.0, 0.0, 16.08], [2.68, 3.59, 16.08], [2.76, 6.22, 16.17], [3.83, 2.62, 18.23], [6.43, 3.59, 18.32], [3.75, 0.0, 18.32], [6.62, 6.36, 18.42], [2.99, 6.16, 20.38], [2.8, 3.25, 20.86], [7.41, 0.07, 20.49], [7.54, 2.67, 20.68], [6.81, 6.17, 22.6], [3.4, 0.63, 22.41], [6.35, 3.6, 22.87], [3.87, 3.11, 23.53], [7.92, 2.76, 24.78], [10.43, 13.38, 25.07], [2.91, 5.12, 25.26], [4.04, 7.41, 24.73], [5.56, 10.03, 6.55], [5.01, 7.69, 7.82], [7.5, 10.99, 7.81], [7.98, 13.48, 7.2], [9.33, 9.89, 9.29], [4.7, 10.65, 9.1], [9.09, 7.27, 9.38], [4.51, 13.48, 9.52], [8.22, 13.55, 11.51], [8.03, 10.78, 11.6], [5.36, 7.19, 11.6], [5.43, 9.81, 11.69], [4.36, 13.4, 13.75], [1.6, 7.19, 13.84], [4.28, 10.78, 13.84], [9.29, 9.96, 13.93], [5.54, 9.96, 15.99], [5.36, 7.19, 16.08], [8.03, 10.78, 16.08], [8.11, 13.4, 16.17], [9.18, 9.81, 18.23], [4.28, 10.78, 18.32], [9.11, 7.19, 18.32], [4.47, 13.55, 18.42], [8.12, 13.65, 20.52], [7.97, 10.9, 20.46], [5.41, 7.15, 20.59], [5.46, 9.77, 20.6], [4.23, 13.47, 22.62], [1.95, 7.26, 22.67], [4.17, 10.81, 22.6], [9.22, 10.03, 22.78], [5.59, 10.55, 24.81], [7.97, 6.76, 25.12], [9.23, 10.28, 25.45], [7.42, 13.44, 24.81], [1.69, 6.23, 36.74], [6.93, 5.43, 35.82], [8.42, 4.64, 33.81], [7.7, 7.03, 32.82], [6.92, 5.43, 30.87], [1.68, 6.24, 29.92], [3.17, 5.49, 27.95], [2.41, 7.93, 27.02], [3.23, 9.43, 36.74], [8.47, 8.63, 35.82], [2.46, 7.83, 33.81], [9.25, 10.23, 32.82], [8.47, 8.63, 30.9], [3.26, 9.41, 29.95], [4.73, 8.65, 27.9], [3.95, 11.08, 27.04], [6.21, 7.83, 36.74], [3.95, 7.03, 35.82], [5.44, 6.23, 33.81], [4.72, 8.63, 32.82], [3.95, 7.02, 30.88], [6.21, 7.84, 29.91], [7.67, 7.02, 27.91], [7.05, 9.45, 27.02], [4.78, 12.62, 36.74], [10.02, 11.82, 35.82], [4.01, 11.03, 33.81], [3.29, 13.42, 32.82], [10.03, 11.83, 30.9], [4.79, 12.63, 29.94], [6.27, 11.83, 27.95], [5.61, 14.17, 26.96], [7.76, 11.02, 36.74], [5.5, 10.23, 35.82], [6.98, 9.43, 33.81], [6.27, 11.83, 32.82], [5.5, 10.23, 30.9], [7.74, 11.04, 29.97], [9.25, 10.21, 28.08], [8.61, 12.54, 27.11], [3.12, 1.44, 36.74], [0.86, 0.64, 35.82], [5.55, 14.22, 33.81], [1.63, 2.24, 32.82], [0.86, 0.66, 30.89], [3.13, 1.43, 29.91], [4.6, 0.68, 27.9], [3.83, 3.12, 26.96], [9.3, 14.22, 36.74], [7.04, 13.42, 35.82], [8.53, 12.62, 33.81], [4.61, 0.65, 32.82], [7.05, 13.43, 30.89], [9.3, 14.23, 29.92], [3.35, 13.48, 27.96], [6.88, 1.45, 27.0], [4.66, 4.64, 36.74], [2.4, 3.84, 35.82], [3.89, 3.04, 33.81], [3.18, 5.44, 32.82], [2.4, 3.84, 30.87], [4.67, 4.64, 29.88], [6.1, 3.83, 27.85], [5.42, 6.26, 26.95], [7.64, 3.04, 36.74], [5.38, 2.24, 35.82], [6.87, 1.44, 33.81], [6.15, 3.84, 32.82], [5.39, 2.25, 30.87], [7.63, 3.04, 29.87], [1.67, 2.16, 27.91], [8.43, 4.54, 27.04]], "largest_force_eV_per_A": 0.073}, "notes_on_the_results": {"warnings": ["The joined cell has rearranged, moving an atom of Ag in AgAlTe₂ by 2.6 Å, and another search could end elsewhere.", "The crystals have begun to react or mix, and the values include that. These atoms have lost at least half of their shortest bonds to their own crystal, and are bonded to the other: 2 Te of AgAlTe₂ (from Al to Nb), 1 Ag of AgAlTe₂ (from Te to As) and 1 Al of AgAlTe₂ (from Te to As).", "Alone, the slab of NbAs has rearranged, moving an atom of Nb by 2.1 Å. Its bare levels are that slab's, and the work is measured against it.", "The new slab is one more start, and not a search of the face's reconstructions, and the second joined cell is one more placing. A lower joined cell would have a higher work, and could have another line-up and dipole. The comparison with measurements had each search's own bare slabs and joined cell, so it doesn't test a work that is found this way.", "The two joined cells are within 0.15 J/m² of each other, so either may form."], "why_null": "Values of electron_barrier_eV, hole_barrier_eV, shortest_distance_across_A, interface_dipole_eV and bonding that aren't known to be sound are left out."}, "run_times": ["structure search with the learned potential PET-MAD and D3 (144 atoms): 238 s on 16 vCPUs (AMD EPYC).", "r²SCAN+rVV10 potentials and edges of a bulk crystal in our DFT code (8 atoms): 5 s on 16 vCPUs (AMD EPYC).", "HSE06 band edges of a bulk crystal in our DFT code (8 atoms): 17 s on 16 vCPUs (AMD EPYC).", "r²SCAN+rVV10 relaxation of a slab in our DFT code, 3 runs (72 to 144 atoms): 160 to 1,184 s each on 16 vCPUs (Intel Xeon).", "r²SCAN+rVV10 single point of a slab in our DFT code, 3 runs (72 to 144 atoms): 54 to 362 s each on 16 vCPUs (Intel Xeon).", "r²SCAN+rVV10 single point of a slab in our DFT code, 2 runs (144 atoms): 162 to 445 s each on 16 vCPUs (AMD EPYC, Intel Xeon).", "r²SCAN+rVV10 single point of a slab in our DFT code, 3 runs (72 atoms): 66 to 75 s each on 8 vCPUs (AMD EPYC).", "potentials and band edges of a bulk crystal in our DFT code, in r²SCAN+rVV10 (8 atoms): 8 s on 16 vCPUs (Intel Xeon).", "r²SCAN+rVV10 relaxation of a slab in our DFT code (72 atoms): 109 s on 8 vCPUs (AMD EPYC).", "search of a film's placings with the learned potential PET-MAD and D3 (144 atoms): 47 s on 16 vCPUs (Intel Xeon).", "r²SCAN+rVV10 relaxation of a slab in our DFT code (144 atoms): 439 s on 16 vCPUs (Intel Xeon).", "HSE06 band edges of AgAlTe₂, at listed points and over the zone, in our DFT code (8 atoms): 18 s on 16 vCPUs (AMD EPYC)."]}